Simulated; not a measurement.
{"formula": "CoSc6Br10", "space_group": "P-1", "property": "effective masses", "method": {"name": "r²SCAN+rVV10 without spin–orbit coupling or phonons, as the bare bands' conductivity masses, averaged over each edge's carriers at 300 K", "program": "The DFT code and BoltzTraP2 26.3.1"}, "notes": ["A carrier's mass is the harmonic mean over directions.", "The distance to the next band is the least at one k-point, among the states within 0.1 eV of the edge.", "The moments are held in their order, which a real crystal may have lost at 300 K. Another order, even of nearly the same energy, can halve or double a heavy mass.", "Values are capped at 50 mₑ. A heavier mass is only rough, and the interpolation's noise can make it far too light.", "The remaining notes are on the crystal's structure and ground state.", "r²SCAN+rVV10 can choose the wrong magnetic order, or give one to a crystal that really has none."], "caution": "Some of these results are doubtful; see the notes after them.", "structure": {"cell": {"a": 6.779, "b": 8.446, "c": 8.586, "alpha": 107.75, "beta": 97.11, "gamma": 104.74}, "sites": [["Co", "1a", 0, 0, 0], ["Sc", "2i", 0.0293, 0.719, 0.9169], ["Sc", "2i", 0.1169, 0.0423, 0.7519], ["Sc", "2i", 0.3601, 0.1317, 0.173], ["Br", "2i", 0.0881, 0.3706, 0.8214], ["Br", "2i", 0.2081, 0.7361, 0.6492], ["Br", "2i", 0.2631, 0.0895, 0.4623], ["Br", "2i", 0.3523, 0.4541, 0.2738], ["Br", "2i", 0.4523, 0.8153, 0.0908]], "relaxed_in": "r²SCAN+rVV10", "starting_structure": "a guess, made by putting other elements into another crystal's structure, and relaxing or resizing it with learned potentials"}, "values": {"electron_mass_mₑ": 47, "electron_masses_by_direction_mₑ": {"at 3° from a": 24, "at 13° from [01−1]": "over 50", "at 19° from [011]": "over 50"}, "electron_density_of_states_mass_mₑ": 13, "effective_density_of_conduction_states_at_300_K_per_cm3": 1.2e+21, "distance_to_the_next_conduction_band_of_its_spin_eV": 0.64, "hole_mass_mₑ": 8.1, "hole_masses_by_direction_mₑ": {"at 17° from b": 5.0, "at 15° from [10−1]": 8.9, "at 22° from [111]": 17}, "hole_density_of_states_mass_mₑ": 5.8, "effective_density_of_valence_states_at_300_K_per_cm3": 3.5e+20, "distance_to_the_next_valence_band_of_its_spin_eV": 0.01}, "ground_state": {"method": "r²SCAN+rVV10", "program": "dft", "energy_above_hull_meV_per_atom": 3, "magnetic_order": "antiferromagnetic", "kind_of_order_is_decided_in_this_method": false}, "notes_on_the_results": {"notes": ["Electrons: 24.4 mₑ at 3° from a, 60 at 13° from [01−1] and 160 at 19° from [011], with a harmonic mean of 46.9. Their density-of-states mass, with all bands and valleys, is 13.0 mₑ. At the edge's own wavevector, the next band of its spin lies 0.83 eV higher. Among the states within 0.1 eV of the edge, that vertical distance falls to about 0.64 eV.", "The gap of these bands, 0.44 eV, is well under HSE06's, 0.97, so their edges may be other states than the real ones, or have other shapes.", "The real crystal may be a metal, without these band edges.", "The magnetic cell is twice as large as the crystal's primitive cell. That folds the bands, so the next band can be the same one, brought from another wavevector.", "The remaining notes are on the crystal's structure and ground state.", "The magnetic order is undecided, since the lowest states are too close to rank with confidence.", "The gap depends on the order: in r²SCAN+rVV10 and on the same k-points, another state, with a net moment of 1.0 μB per formula unit, has a gap that is 0.09 eV narrower.", "In r²SCAN+rVV10, a gap as narrow as this crystal's is often half the real one, or less."], "on_the_method": {"known_error": "We have no test on magnets or on bands as narrow as its electrons' and holes', whose masses depend strongly on the functional, and whose real carriers often hop as small polarons."}}, "run_times": {"this_property": ["r²SCAN+rVV10 single point with band energies, 6 runs (34 atoms, 48 k-points, spin-polarised): from 36 s (bands at 1 k-point) to 9.3 min (bands at 320 k-points) on 16 vCPUs, summing to 19 min.", "BoltzTraP2, band interpolation and Boltzmann transport (34 atoms, 12 bands, 217 irreducible k-points): 5 s on 4 vCPUs (AMD EPYC).", "Together these used 5.1 vCPU-hours."]}}